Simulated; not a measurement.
{"material": "Fm-3m Ba₂MgWO₆(111) on R-3 CaPdF₆(01-12)", "family": "junctions of semiconductors and insulators", "design": {"substrate": "CaPdF6", "film": "Ba2MgWO6", "fit": 1}, "method": "One abrupt interface between two stoichiometric slabs in vacuum, at 0 K, with the film strained to the substrate. Each crystal was relaxed beforehand in r²SCAN+rVV10 in VASP. The learned potential PET-MAD ranked its faces and endings, and with D3 chose the arrangement, and but for a ferromagnet set the film's thinning and inner displacements and each slab's far face, which DFT holds as they are. r²SCAN+rVV10 in our DFT code (PAW, 480 eV, dipole correction) relaxed up to 6 Å on each side of the interface, and the same atoms of each slab alone, for up to three pairs of endings. The values are those of the pair with the highest work of separation less what its two cuts cost in the potential. Band edges are those of the unstrained bulk crystals in HSE06, plus any spin–orbit shift from r²SCAN in VASP, lined up by the atoms' potentials in each slab's middle, and followed to the interface along any field there.", "check_against_measurements": {"summary": "The valence offsets were compared with published measurements on 103 pairs, whatever face was measured, and the conduction offsets on 40, many of them derived from measured gaps. They were 0.91 and 0.93 eV off (root mean square). Half of the valence offsets were within 0.38 eV, but 19 missed by over 1 eV, and the worst by 3.9 eV. Sorted afterwards, those with a face that is said to be made neutral by a partly filled plane, or with a warning of a field, did no better than predicting no change, and those with a gap of over 6 eV were about 1.2 eV off. The work and the dipole are unchecked. About a fifth of the library was added after this comparison: most of its magnets, ordered alloys and semimetals, every crystal of over 24 atoms, and those with Pr, Nd or a noble gas.", "properties": {"valence offset": {"bar": "missed, with a mean error in a change of 0.92 eV, against a bar of 0.35 and 1.76 for predicting no change", "least_change_taken_as_resolved": "0.95 eV"}, "conduction offset": {"bar": "missed, with a mean error in a change of 0.70 eV, against a bar of 0.35 and 1.42 for predicting no change", "least_change_taken_as_resolved": "0.95 eV"}}}, "warnings": ["Ba₂MgWO₆'s bare levels, and so the dipole, are those of its partly filled plane, and may be far from a real surface's.", "Nothing tests whether the two crystals would react, or whether this interface could be grown. Other faces, endings or oxygen contents can give very different values."], "caution": "Some of these results are doubtful; see the notes after them.", "substrate": {"formula": "CaPdF6", "space_group": "R-3", "lattice_lengths_A": [5.058, 5.058, 14.7], "face": "(01-12)", "cells_in_the_ending": 1, "outer_planes_before_relaxing": "F, F₂ at 1.0 Å, CaPd at 1.7 Å, F₂ at 2.3 Å", "hse06_gap_eV": 4.43, "spin_orbit_coupling_included": true, "bare_ionisation_energy_eV": 10.04, "bare_electron_affinity_eV": 5.61}, "film": {"formula": "Ba2MgWO6", "space_group": "Fm-3m", "lattice_lengths_A": [8.076, 8.076, 8.076], "face": "(111)", "cells_in_the_ending": 2, "outer_planes_before_relaxing": "Mg, Ba₂O₆ at 1.2 Å, W₂ at 2.3 Å", "hse06_gap_eV": 4.29, "spin_orbit_coupling_included": true, "bare_ionisation_energy_eV": 5.13, "bare_electron_affinity_eV": 0.85}, "fit": "2 cells of Ba₂MgWO₆(111) on 2 of CaPdF₆(01-12), with [1-10] along [01-1-1], in 57.7 Å² and 160 atoms; the film is strained by +2.3% and −0.1% in the plane and −0.4% along its normal", "values": {"valence_offset_eV": 2.24, "conduction_offset_eV": 2.09, "work_of_separation_J_per_m2": 1.1, "shortest_distance_across_A": 1.96, "interface_dipole_eV": -2.67, "alignment": "staggered (type II), with the lower conduction edge in CaPdF₆ and the higher valence edge in Ba₂MgWO₆"}, "standard_errors": {}, "definitions": {"valence_offset_eV": "The film's valence edge less the substrate's.", "conduction_offset_eV": "The film's conduction edge less the substrate's.", "work_of_separation_J_per_m2": "The energy to part the interface into two relaxed slabs, with the film still strained.", "shortest_distance_across_A": "The shortest distance between an atom of the substrate and one of the film.", "interface_dipole_eV": "How far joining raises the film's levels against the substrate's, from where a common vacuum level puts them."}, "search": ["the learned potential PET-MAD, with D3's dispersion, relaxed 32 placings, and has a work of separation of 1.28 J/m² for this one", "CaPdF₆ ends, before relaxing and in one cell of its face, in F, F₂ at 1.0 Å, CaPd at 1.7 Å, F₂ at 2.3 Å", "Ba₂MgWO₆(111) is made neutral by a partly filled outer plane, and ends, before relaxing and in 2 cells of its face, in Mg, Ba₂O₆ at 1.2 Å, W₂ at 2.3 Å"], "other_endings": [], "bonding": "shortest distance across 1.96 Å (Mg–F, the film's atom first); contacts within 1.17 times their covalent radii and 0.7 Å of both atoms' shortest: Mg–F 5.2 per nm² at 1.96–2.07 Å, Ba–F 6.9 per nm² at 2.63–2.98 Å", "structure": {"cell_A": [[0.0, 5.704, 0.0], [-10.116, 0.0, 0.0], [0.0, 0.0, 51.2]], "symbols": "F F F Ca Pd F F F F F F Ca Pd F F F F F F Ca Pd F F F F F F Ca Pd F F F F F F Ca Pd F F F F F F Ca Pd F F F F F F Ca Pd F F F F F F Ca Pd F F F F F F Ca Pd F F F F F F Ca Pd F F F Mg Ba Ba O O O O O O W W O O O O O O Ba Ba Mg Mg Ba Ba O O O O O O W W O O O O O O Ba Ba Mg Mg Ba Ba O O O O O O W W O O O O O O Ba Ba Mg Mg Ba Ba O O O O O O W W O O O O O O Ba Ba Mg", "substrate_atoms": 80, "positions_from_the_learned_potential_A": [[-1.62, 5.68, 6.87], [-4.02, 0.58, 7.89], [-3.2, 3.66, 7.86], [-4.96, 2.44, 8.63], [-2.48, 5.33, 8.51], [-1.78, 1.29, 9.15], [-0.94, 4.36, 9.12], [-3.33, 4.96, 10.22], [-4.17, 2.14, 10.66], [-1.53, 2.76, 11.66], [-0.69, 0.16, 11.71], [-2.53, 4.68, 12.33], [-5.06, 1.83, 12.33], [-4.37, 3.51, 12.94], [-3.51, 0.91, 12.99], [-0.86, 1.52, 14.01], [-1.67, 4.38, 14.41], [-4.07, 4.99, 15.43], [-3.22, 2.39, 15.48], [-5.06, 1.22, 16.09], [-2.53, 4.07, 16.09], [-1.84, 0.04, 16.71], [-0.99, 3.15, 16.75], [-3.38, 3.76, 17.78], [-4.2, 0.92, 18.17], [-1.54, 1.53, 19.2], [-0.69, 4.64, 19.24], [-2.53, 3.46, 19.82], [-5.05, 0.59, 19.84], [-4.35, 2.28, 20.44], [-3.49, 5.39, 20.48], [-0.75, 0.37, 21.61], [-1.36, 3.36, 21.89], [-3.63, 4.36, 23.0], [-3.17, 1.64, 23.01], [-5.1, 0.49, 23.49], [-2.23, 3.19, 23.58], [-1.19, 4.7, 24.25], [-0.79, 2.08, 24.26], [-3.06, 3.04, 25.33], [-6.68, 5.68, 6.87], [-9.08, 0.58, 7.89], [-8.26, 3.66, 7.86], [-10.02, 2.44, 8.63], [-7.54, 5.33, 8.51], [-6.84, 1.29, 9.15], [-6.0, 4.36, 9.12], [-8.38, 4.96, 10.22], [-9.23, 2.14, 10.66], [-6.59, 2.76, 11.66], [-5.75, 0.16, 11.71], [-7.59, 4.68, 12.33], [0.0, 1.83, 12.33], [-9.43, 3.51, 12.94], [-8.57, 0.91, 12.99], [-5.91, 1.52, 14.01], [-6.73, 4.38, 14.41], [-9.13, 4.99, 15.43], [-8.28, 2.39, 15.48], [0.0, 1.22, 16.09], [-7.59, 4.07, 16.09], [-6.9, 0.04, 16.71], [-6.04, 3.15, 16.75], [-8.44, 3.76, 17.78], [-9.26, 0.92, 18.17], [-6.6, 1.53, 19.2], [-5.75, 4.64, 19.24], [-7.58, 3.48, 19.86], [-0.01, 0.62, 19.85], [-9.41, 2.3, 20.44], [-8.58, 5.44, 20.6], [-5.94, 0.1, 21.48], [-5.71, 2.52, 22.61], [-8.11, 3.64, 22.27], [-7.46, 0.5, 23.89], [-9.32, 5.3, 23.15], [-7.07, 3.07, 23.84], [-5.36, 4.83, 25.23], [-5.77, 2.16, 25.19], [-8.61, 3.78, 24.9], [-6.4, 0.51, 44.33], [-9.95, 0.5, 43.68], [-4.56, 3.36, 43.58], [-2.29, 1.86, 43.59], [-2.28, 4.86, 43.59], [-4.64, 0.5, 43.73], [-7.32, 4.71, 43.78], [-7.31, 2.01, 43.78], [-9.66, 3.36, 43.63], [-3.01, 0.5, 42.58], [-8.14, 3.36, 42.62], [-3.89, 4.84, 41.44], [-3.89, 1.86, 41.43], [-1.44, 0.5, 41.43], [-8.87, 1.97, 41.5], [-8.87, 4.74, 41.49], [-6.49, 3.36, 41.51], [-6.38, 0.5, 41.28], [-1.35, 3.36, 41.45], [-9.78, 0.5, 40.23], [-4.72, 3.36, 40.25], [-3.03, 0.5, 39.06], [-8.09, 3.35, 39.06], [-5.61, 1.87, 39.02], [-5.6, 4.84, 39.02], [-7.97, 0.51, 39.02], [-0.55, 4.72, 39.02], [-0.54, 1.99, 39.02], [-2.91, 3.36, 39.02], [-6.39, 0.5, 37.91], [-1.34, 3.35, 37.91], [-7.18, 4.84, 36.79], [-7.19, 1.87, 36.79], [-4.81, 0.5, 36.79], [-2.13, 1.99, 36.79], [-2.13, 4.72, 36.79], [-9.87, 3.35, 36.79], [-9.76, 0.5, 36.75], [-4.7, 3.35, 36.75], [-3.02, 0.5, 35.58], [-8.08, 3.35, 35.58], [-6.4, 0.5, 34.42], [-1.34, 3.35, 34.42], [-8.98, 1.87, 34.38], [-8.97, 4.84, 34.37], [-1.23, 0.51, 34.38], [-3.92, 4.72, 34.38], [-3.91, 1.99, 34.37], [-6.29, 3.36, 34.38], [-9.77, 0.5, 33.26], [-4.71, 3.35, 33.26], [-0.44, 4.84, 32.15], [-0.45, 1.87, 32.15], [-8.19, 0.5, 32.15], [-5.5, 1.99, 32.15], [-5.5, 4.72, 32.15], [-3.13, 3.35, 32.15], [-3.02, 0.5, 32.1], [-8.08, 3.35, 32.1], [-6.37, 0.5, 30.88], [-1.3, 3.35, 30.84], [-9.79, 0.51, 29.65], [-4.68, 3.35, 29.77], [-2.25, 1.84, 29.73], [-2.21, 4.88, 29.74], [-4.57, 0.48, 29.78], [-7.23, 4.71, 29.82], [-7.23, 1.98, 29.8], [-9.63, 3.34, 29.78], [-3.03, 0.5, 28.43], [-8.01, 3.36, 28.61], [-3.8, 4.75, 27.58], [-4.0, 1.81, 27.54], [-1.49, 0.56, 27.49], [-8.79, 2.03, 27.59], [-8.82, 4.73, 27.66], [-6.41, 3.41, 27.6], [-6.7, 0.48, 27.05], [-0.8, 3.39, 26.79], [-4.74, 3.38, 26.43]], "relaxed_positions_A": [[-1.62, 5.68, 6.87], [-4.02, 0.58, 7.89], [-3.2, 3.66, 7.86], [-4.96, 2.44, 8.63], [-2.48, 5.33, 8.51], [-1.78, 1.29, 9.15], [-0.94, 4.36, 9.12], [-3.33, 4.96, 10.22], [-4.17, 2.14, 10.66], [-1.53, 2.76, 11.66], [-0.69, 0.16, 11.71], [-2.53, 4.68, 12.33], [-5.06, 1.83, 12.33], [-4.37, 3.51, 12.94], [-3.51, 0.91, 12.99], [-0.86, 1.52, 14.01], [-1.67, 4.38, 14.41], [-4.07, 4.99, 15.43], [-3.22, 2.39, 15.48], [-5.06, 1.22, 16.09], [-2.53, 4.07, 16.09], [-1.84, 0.04, 16.71], [-0.99, 3.15, 16.75], [-3.38, 3.76, 17.78], [-4.2, 0.92, 18.17], [-1.54, 1.53, 19.2], [-0.69, 4.64, 19.24], [-2.53, 3.45, 19.84], [-5.06, 0.59, 19.83], [-4.39, 2.27, 20.47], [-3.5, 5.4, 20.45], [-0.8, 0.37, 21.56], [-1.7, 3.28, 21.96], [-4.02, 4.26, 23.0], [-3.52, 1.63, 23.1], [-5.69, 1.01, 23.44], [-2.59, 3.2, 23.64], [-1.66, 4.74, 24.34], [-1.13, 2.1, 24.34], [-3.5, 3.13, 25.34], [-6.68, 5.68, 6.87], [-9.08, 0.58, 7.89], [-8.26, 3.66, 7.86], [-10.02, 2.44, 8.63], [-7.54, 5.33, 8.51], [-6.84, 1.29, 9.15], [-6.0, 4.36, 9.12], [-8.38, 4.96, 10.22], [-9.23, 2.14, 10.66], [-6.59, 2.76, 11.66], [-5.75, 0.16, 11.71], [-7.59, 4.68, 12.33], [0.0, 1.83, 12.33], [-9.43, 3.51, 12.94], [-8.57, 0.91, 12.99], [-5.91, 1.52, 14.01], [-6.73, 4.38, 14.41], [-9.13, 4.99, 15.43], [-8.28, 2.39, 15.48], [0.0, 1.22, 16.09], [-7.59, 4.07, 16.09], [-6.9, 0.04, 16.71], [-6.04, 3.15, 16.75], [-8.44, 3.76, 17.78], [-9.26, 0.92, 18.17], [-6.6, 1.53, 19.2], [-5.75, 4.64, 19.24], [-7.54, 3.46, 20.01], [0.01, 0.62, 19.84], [-9.41, 2.28, 20.47], [-8.5, 5.48, 20.4], [-5.97, 0.12, 21.46], [-6.69, 2.78, 22.17], [-9.05, 4.17, 22.49], [-7.92, 0.97, 24.0], [-9.95, 5.93, 23.61], [-7.7, 3.55, 23.72], [-5.66, 5.36, 25.18], [-6.22, 2.74, 24.93], [-8.84, 4.38, 25.07], [-6.93, 0.93, 44.23], [-10.49, 0.93, 43.59], [-5.09, 3.78, 43.48], [-2.82, 2.28, 43.49], [-2.81, 5.28, 43.49], [-5.18, 0.93, 43.63], [-7.85, 5.13, 43.68], [-7.84, 2.44, 43.68], [-10.19, 3.78, 43.53], [-3.54, 0.93, 42.48], [-8.67, 3.78, 42.53], [-4.42, 5.27, 41.34], [-4.42, 2.29, 41.33], [-1.97, 0.93, 41.33], [-9.4, 2.39, 41.4], [-9.4, 5.17, 41.39], [-7.02, 3.78, 41.41], [-6.92, 0.93, 41.18], [-1.89, 3.78, 41.35], [-10.31, 0.93, 40.14], [-5.25, 3.78, 40.15], [-3.56, 0.93, 38.97], [-8.62, 3.78, 38.97], [-6.14, 2.3, 38.92], [-6.13, 5.27, 38.92], [-8.5, 0.93, 38.92], [-1.08, 5.15, 38.92], [-1.07, 2.42, 38.92], [-3.45, 3.79, 38.92], [-6.93, 0.93, 37.81], [-1.87, 3.78, 37.81], [-7.72, 5.27, 36.69], [-7.72, 2.3, 36.69], [-5.35, 0.93, 36.69], [-2.66, 2.42, 36.69], [-2.66, 5.15, 36.69], [-10.41, 3.78, 36.69], [-10.3, 0.93, 36.65], [-5.24, 3.78, 36.65], [-3.56, 0.93, 35.49], [-8.61, 3.78, 35.49], [-6.93, 0.93, 34.32], [-1.87, 3.78, 34.32], [-9.51, 2.3, 34.28], [-9.5, 5.27, 34.28], [-1.76, 0.93, 34.28], [-4.46, 5.15, 34.28], [-4.44, 2.42, 34.28], [-6.82, 3.79, 34.28], [-10.3, 0.93, 33.16], [-5.24, 3.78, 33.16], [-0.97, 5.27, 32.05], [-0.98, 2.3, 32.05], [-8.72, 0.93, 32.05], [-6.03, 2.42, 32.05], [-6.04, 5.15, 32.05], [-3.66, 3.78, 32.05], [-3.55, 0.93, 32.01], [-8.61, 3.78, 32.01], [-6.9, 0.92, 30.8], [-1.84, 3.79, 30.78], [-10.3, 0.95, 29.61], [-5.21, 3.76, 29.69], [-2.79, 2.32, 29.59], [-2.7, 5.31, 29.65], [-5.11, 0.87, 29.68], [-7.76, 5.13, 29.71], [-7.75, 2.43, 29.66], [-10.17, 3.76, 29.66], [-3.57, 0.91, 28.35], [-8.52, 3.79, 28.44], [-4.22, 5.1, 27.49], [-4.58, 2.18, 27.43], [-2.03, 1.03, 27.41], [-9.32, 2.46, 27.47], [-9.37, 5.18, 27.57], [-6.93, 3.86, 27.44], [-7.21, 0.92, 26.9], [-1.57, 3.8, 27.11], [-5.21, 3.81, 26.29]], "largest_force_eV_per_A": 0.039}, "notes_on_the_results": {"known_limit": "The crystals have begun to react or mix, which the values include, where atoms have lost at least half of their shortest bonds to their own crystal and are bonded to the other: 1 F of CaPdF₆ (from Pd to Ba) and 1 F of CaPdF₆ (from Pd to Mg). Our DFT code often warns that a k-mesh, which is shifted off Γ, lacks the crystal's symmetry. For 107 bulk crystals with that warning, the HSE06 gaps were within 0.1 eV of VASP's. Its effect on the slabs is untested.", "warnings": ["The slab of CaPdF₆ carries a field, by which its levels are put 0.14 eV lower at the interface than in its middle. The values are less sure for that.", "The slab of Ba₂MgWO₆ carries a field, by which its levels are put 0.15 eV higher at the interface than in its middle. The values are less sure for that.", "The joined cell has next to no gap in r²SCAN, so the offsets depend on how the states there are filled.", "The interface has rearranged, moving an atom of F in CaPdF₆ by 1.9 Å. The work includes that, and another search could end elsewhere."]}, "run_times": ["structure search with the learned potential PET-MAD and D3 (160 atoms): 543 s on 16 vCPUs (AMD EPYC).", "r²SCAN+rVV10 potentials and edges of a bulk crystal in our DFT code, 2 runs (8 to 10 atoms): 11 to 14 s each on 16 vCPUs (AMD EPYC, Intel Xeon).", "HSE06 band edges of a bulk crystal in our DFT code, 2 runs (8 to 10 atoms): 14 to 24 s each on 16 vCPUs (AMD EPYC).", "r²SCAN+rVV10 relaxation of a slab in our DFT code, 4 runs (80 to 160 atoms): 91 to 2,889 s each on 16 vCPUs (AMD EPYC, Intel Xeon).", "r²SCAN+rVV10 single point of a slab in our DFT code, 3 runs (80 to 160 atoms): 29 to 185 s each on 16 vCPUs (AMD EPYC)."]}